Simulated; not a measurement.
{"formula": "TaTe3", "space_group": "P2_1/m", "property": "plasma frequency and Fermi velocity", "method": {"name": "r²SCAN+rVV10", "program": "The DFT code and BoltzTraP2 26.3.1", "known_error": "In our tests on 28 metals, its plasma frequencies missed the measured ones by 13% in the median and were mostly too high, most of all in the magnets Fe and FeSn, at 1.7 and 2.6 times the measured."}, "notes": ["BoltzTraP2 interpolated the bands from 2562 irreducible k-points. The sums over the Fermi surface are at 300 K, without spin–orbit coupling. The plasma frequency is Drude's, unscreened. All electrons are taken to have one mean free path λ, which isn't calculated. Correlations that make electrons heavier are left out."], "structure": {"cell": {"a": 10.725, "b": 3.713, "c": 11.546, "beta": 106.28}, "sites": [["Ta", "2e", 0.047, 0.25, 0.3294], ["Ta", "2e", 0.377, 0.25, 0.8076], ["Te", "2e", 0.1204, 0.25, 0.5994], ["Te", "2e", 0.4204, 0.25, 0.0801], ["Te", "2e", 0.5694, 0.25, 0.3576], ["Te", "2e", 0.7416, 0.25, 0.6175], ["Te", "2e", 0.7999, 0.25, 0.1371], ["Te", "2e", 0.9254, 0.25, 0.8503]], "relaxed_in": "r²SCAN+rVV10", "starting_structure": "a guess, made by putting other elements into another crystal's structure, and relaxing or resizing it with learned potentials"}, "values": {"plasma_frequency_eV": 1.5, "rms_fermi_velocity_1e5_m_per_s": 3.36, "resistivity_times_mean_free_path_1e-16_ohm_m2": 79.4, "lowest_plasma_frequency_eV": 0.95, "highest_plasma_frequency_eV": 2.14, "resistivity_times_mean_free_path_along_best_axis_1e-16_ohm_m2": 45.0, "resistivity_times_mean_free_path_along_worst_axis_1e-16_ohm_m2": 152}, "ground_state": {"method": "r²SCAN+rVV10", "program": "dft", "energy_above_hull_meV_per_atom": 1, "magnetic_order": "none"}, "notes_on_the_results": {"notes": ["The plasma frequency is 2.14 eV along b, 1.14 at 6° from the normal to the ab plane and 0.95 at 6° from a, with a root mean square of 1.50. On their own k-mesh, these sums have 0.21 states per eV and atom at the Fermi level.", "The resistivity times λ is 45.0 × 10⁻¹⁶ Ω m² along b, 111 at 12° from the normal to the ab plane and 152 at 12° from a, with a harmonic mean of 79.4."]}, "run_times": {"this_property": ["r²SCAN+rVV10 single point with band energies, 11 runs (16 atoms, 108 k-points): from 28 s (bands at 56 k-points) to 2.5 min (bands at 980 k-points) on 16 vCPUs (AMD EPYC), summing to 12 min.", "BoltzTraP2, band interpolation and Boltzmann transport, 5 runs (16 atoms, 7 bands): from 2 s (360 irreducible k-points) to 36 s (2,562 irreducible k-points) on 4 vCPUs (AMD EPYC), summing to 49 s.", "Together these used 3.2 vCPU-hours."]}}